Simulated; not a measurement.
{"material": "P2/c InTaO₄(010) on R-3c AlF₃(01-12)", "family": "junctions of semiconductors and insulators", "design": {"substrate": "AlF3", "film": "InTaO4", "fit": 1}, "method": "One abrupt interface between two stoichiometric slabs in vacuum, at 0 K, with the film strained to the substrate. Each crystal was relaxed beforehand in r²SCAN+rVV10 in VASP. The learned potential PET-MAD ranked its faces and endings, and with D3 chose the arrangement, and but for a ferromagnet set the film's thinning and inner displacements and each slab's far face, which DFT holds as they are. r²SCAN+rVV10 in our DFT code (PAW, 480 eV, dipole correction) relaxed up to 6 Å on each side of the interface, and the same atoms of each slab alone, for up to three pairs of endings. The values are those of the pair with the highest work of separation less what its two cuts cost in the potential. Band edges are those of the unstrained bulk crystals in HSE06, plus any spin–orbit shift from r²SCAN in VASP, lined up by the atoms' potentials in each slab's middle, and followed to the interface along any field there.", "check_against_measurements": {"summary": "The valence offsets were compared with published measurements on 103 pairs, whatever face was measured, and the conduction offsets on 40, many of them derived from measured gaps. They were 0.91 and 0.93 eV off (root mean square). Half of the valence offsets were within 0.38 eV, but 19 missed by over 1 eV, and the worst by 3.9 eV. Sorted afterwards, those with a face that is said to be made neutral by a partly filled plane, or with a warning of a field, did no better than predicting no change, and those with a gap of over 6 eV were about 1.2 eV off. The work and the dipole are unchecked. About a fifth of the library was added after this comparison: most of its magnets, ordered alloys and semimetals, every crystal of over 24 atoms, and those with Pr, Nd or a noble gas.", "properties": {"valence offset": {"bar": "missed, with a mean error in a change of 0.92 eV, against a bar of 0.35 and 1.76 for predicting no change", "least_change_taken_as_resolved": "0.95 eV"}, "conduction offset": {"bar": "missed, with a mean error in a change of 0.70 eV, against a bar of 0.35 and 1.42 for predicting no change", "least_change_taken_as_resolved": "0.95 eV"}}}, "known_limit": "An outer plane is only partly filled on AlF₃(01-12) (which keeps F of a plane of F₂). Such a face's bare levels may be far from a real surface's, and so may the line-up where the crystals hardly bond. The comparison with measurements didn't count these among its partly filled polar planes. Our DFT code often warns that a k-mesh, which is shifted off Γ, lacks the crystal's symmetry. For 107 bulk crystals with that warning, the HSE06 gaps were within 0.1 eV of VASP's. Its effect on the slabs is untested.", "warnings": ["Nothing tests whether the two crystals would react, or whether this interface could be grown. Other faces, endings or oxygen contents can give very different values."], "substrate": {"formula": "AlF3", "space_group": "R-3c", "lattice_lengths_A": [4.795, 4.795, 12.48], "face": "(01-12)", "cells_in_the_ending": 1, "outer_planes_before_relaxing": "F, F₂ at 1.4 Å, Al₂ at 1.7 Å, F₂ at 2.1 Å", "hse06_gap_eV": 10.75, "spin_orbit_coupling_included": false, "bare_ionisation_energy_eV": 13.55, "bare_electron_affinity_eV": 2.81}, "film": {"formula": "InTaO4", "space_group": "P2/c", "lattice_lengths_A": [4.837, 5.782, 5.162], "face": "(010)", "cells_in_the_ending": 1, "outer_planes_before_relaxing": "O₂, In at 0.3 Å, Ta at 1.2 Å, O₂ at 1.6 Å", "hse06_gap_eV": 5.36, "spin_orbit_coupling_included": true, "bare_ionisation_energy_eV": 7.94, "bare_electron_affinity_eV": 2.58}, "fit": "1 cell of InTaO₄(010) on 1 of AlF₃(01-12), with [100] along [2-1-10], in 24.0 Å² and 96 atoms; the film is strained by −0.4% and −3.6% in the plane and +2.2% along its normal", "values": {"valence_offset_eV": 5.64, "conduction_offset_eV": 0.25, "work_of_separation_J_per_m2": 0.7, "shortest_distance_across_A": 2.19, "interface_dipole_eV": 0.03, "alignment": "staggered (type II), with the lower conduction edge in AlF₃ and the higher valence edge in InTaO₄"}, "standard_errors": {}, "definitions": {"valence_offset_eV": "The film's valence edge less the substrate's.", "conduction_offset_eV": "The film's conduction edge less the substrate's.", "work_of_separation_J_per_m2": "The energy to part the interface into two relaxed slabs, with the film still strained.", "shortest_distance_across_A": "The shortest distance between an atom of the substrate and one of the film.", "interface_dipole_eV": "How far joining raises the film's levels against the substrate's, from where a common vacuum level puts them."}, "search": ["the learned potential PET-MAD, with D3's dispersion, relaxed 32 placings, and has a work of separation of 0.77 J/m² for this one", "AlF₃ ends, before relaxing and in one cell of its face, in F, F₂ at 1.4 Å, Al₂ at 1.7 Å, F₂ at 2.1 Å", "InTaO₄ ends, before relaxing and in one cell of its face, in O₂, In at 0.3 Å, Ta at 1.2 Å, O₂ at 1.6 Å"], "other_endings": [], "bonding": "shortest distance across 2.19 Å (In–F, the film's atom first); contacts within 1.17 times their covalent radii and 0.7 Å of both atoms' shortest: In–F 4.2 per nm² at 2.19 Å", "structure": {"cell_A": [[4.795, 0.0, 0.0], [0.0, 4.997, 0.0], [0.0, 0.0, 57.6]], "symbols": "F F F Al Al F F F F F F Al Al F F F F F F Al Al F F F F F F Al Al F F F F F F Al Al F F F F F F Al Al F F F O O In Ta O O O O Ta In O O O O In Ta O O O O Ta In O O O O In Ta O O O O Ta In O O O O In Ta O O O O Ta In O O", "substrate_atoms": 48, "positions_from_the_learned_potential_A": [[4.31, 1.12, 6.59], [1.52, 2.05, 7.97], [1.11, 4.5, 7.91], [0.03, 0.99, 8.17], [2.39, 3.46, 8.52], [3.43, 4.88, 8.63], [3.85, 2.48, 8.68], [1.85, 3.39, 10.16], [0.47, 0.88, 10.02], [3.83, 4.3, 11.46], [3.35, 1.81, 11.46], [2.4, 3.29, 11.86], [0.01, 0.79, 11.78], [0.96, 2.27, 12.18], [1.44, 4.77, 12.18], [4.31, 0.69, 13.56], [2.88, 3.19, 13.56], [1.44, 1.61, 14.94], [0.96, 4.11, 14.94], [4.8, 0.59, 15.29], [2.4, 3.09, 15.29], [3.35, 4.57, 15.64], [3.84, 2.07, 15.64], [1.91, 2.99, 17.02], [0.48, 0.49, 17.02], [3.84, 3.91, 18.39], [3.35, 1.41, 18.39], [2.4, 2.89, 18.74], [4.8, 0.4, 18.74], [0.96, 1.88, 19.09], [1.44, 4.38, 19.09], [4.31, 0.3, 20.47], [2.88, 2.8, 20.47], [1.46, 1.21, 21.85], [0.97, 3.7, 21.88], [0.01, 0.19, 22.16], [2.42, 2.69, 22.21], [3.38, 4.17, 22.59], [3.86, 1.67, 22.57], [1.94, 2.57, 23.99], [0.56, 0.11, 23.89], [3.82, 3.57, 25.37], [3.38, 0.99, 25.36], [2.39, 2.5, 25.76], [0.04, 0.0, 25.54], [0.94, 1.41, 26.13], [1.36, 3.96, 26.06], [2.98, 2.4, 27.36], [3.42, 2.64, 51.01], [0.91, 0.74, 51.01], [2.16, 4.19, 50.5], [4.56, 1.69, 49.86], [3.5, 0.15, 49.3], [0.83, 3.22, 49.3], [0.82, 0.76, 48.19], [3.52, 2.61, 48.19], [4.56, 4.19, 47.69], [2.17, 1.69, 46.88], [1.0, 3.43, 46.5], [3.33, 4.95, 46.49], [3.33, 2.44, 45.12], [1.0, 0.93, 45.12], [2.17, 4.19, 44.77], [4.56, 1.69, 43.9], [3.52, 0.1, 43.44], [0.81, 3.28, 43.44], [0.82, 0.78, 42.29], [3.52, 2.59, 42.29], [4.56, 4.19, 41.83], [2.17, 1.69, 40.96], [1.0, 3.43, 40.61], [3.33, 4.94, 40.61], [3.33, 2.44, 39.21], [1.0, 0.93, 39.21], [2.17, 4.19, 38.86], [4.56, 1.69, 37.99], [3.52, 0.1, 37.53], [0.81, 3.28, 37.53], [0.82, 0.78, 36.38], [3.52, 2.59, 36.38], [4.56, 4.19, 35.92], [2.17, 1.69, 35.05], [1.0, 3.43, 34.7], [3.33, 4.94, 34.7], [3.33, 2.45, 33.34], [1.0, 0.93, 33.32], [2.17, 4.19, 32.93], [4.56, 1.7, 32.12], [3.5, 0.13, 31.63], [0.8, 3.28, 31.65], [0.81, 0.76, 30.49], [3.47, 2.65, 30.55], [4.53, 4.19, 29.97], [2.19, 1.7, 29.28], [0.86, 3.26, 28.83], [3.4, 0.07, 28.76]], "relaxed_positions_A": [[4.31, 1.12, 6.59], [1.52, 2.05, 7.97], [1.11, 4.5, 7.91], [0.03, 0.99, 8.17], [2.39, 3.46, 8.52], [3.43, 4.88, 8.63], [3.85, 2.48, 8.68], [1.85, 3.39, 10.16], [0.47, 0.88, 10.02], [3.83, 4.3, 11.46], [3.35, 1.81, 11.46], [2.4, 3.29, 11.86], [0.01, 0.79, 11.78], [0.96, 2.27, 12.18], [1.44, 4.77, 12.18], [4.31, 0.69, 13.56], [2.88, 3.19, 13.56], [1.44, 1.61, 14.94], [0.96, 4.11, 14.94], [4.8, 0.59, 15.29], [2.4, 3.09, 15.29], [3.35, 4.57, 15.64], [3.84, 2.07, 15.64], [1.91, 2.99, 17.02], [0.48, 0.49, 17.02], [3.84, 3.91, 18.39], [3.35, 1.41, 18.39], [2.4, 2.89, 18.74], [4.8, 0.4, 18.74], [0.96, 1.88, 19.09], [1.44, 4.38, 19.09], [4.31, 0.3, 20.47], [2.88, 2.8, 20.47], [1.44, 1.23, 21.84], [0.96, 3.72, 21.86], [0.0, 0.21, 22.19], [2.4, 2.7, 22.22], [3.36, 4.18, 22.56], [3.84, 1.69, 22.56], [1.9, 2.6, 23.97], [0.53, 0.13, 23.9], [3.77, 3.62, 25.31], [3.35, 1.04, 25.3], [2.37, 2.53, 25.74], [-0.01, 0.04, 25.58], [0.93, 1.44, 26.11], [1.32, 3.98, 26.05], [3.04, 2.41, 27.3], [3.48, 2.58, 50.89], [0.97, 0.68, 50.89], [2.23, 4.13, 50.38], [4.62, 1.63, 49.74], [3.56, 0.09, 49.18], [0.89, 3.17, 49.18], [0.88, 0.7, 48.07], [3.58, 2.55, 48.07], [4.62, 4.13, 47.57], [2.23, 1.63, 46.76], [1.06, 3.37, 46.38], [3.39, 4.89, 46.37], [3.39, 2.38, 45.0], [1.06, 0.88, 45.0], [2.23, 4.13, 44.65], [4.62, 1.63, 43.78], [3.58, 0.04, 43.32], [0.87, 3.22, 43.32], [0.88, 0.72, 42.17], [3.58, 2.54, 42.17], [4.62, 4.13, 41.7], [2.23, 1.63, 40.84], [1.06, 3.38, 40.49], [3.39, 4.88, 40.49], [3.39, 2.38, 39.09], [1.06, 0.88, 39.09], [2.23, 4.13, 38.74], [4.62, 1.63, 37.87], [3.58, 0.04, 37.41], [0.87, 3.22, 37.41], [0.88, 0.72, 36.26], [3.58, 2.54, 36.26], [4.62, 4.13, 35.8], [2.23, 1.63, 34.93], [1.06, 3.38, 34.58], [3.39, 4.88, 34.58], [3.4, 2.39, 33.21], [1.06, 0.87, 33.19], [2.24, 4.13, 32.82], [4.63, 1.64, 32.0], [3.55, 0.08, 31.47], [0.86, 3.22, 31.52], [0.89, 0.68, 30.37], [3.53, 2.61, 30.42], [4.62, 4.12, 29.83], [2.28, 1.59, 29.18], [0.95, 3.16, 28.73], [3.55, 0.03, 28.55]], "largest_force_eV_per_A": 0.055}, "run_times": ["structure search with the learned potential PET-MAD and D3 (96 atoms): 281 s on 16 vCPUs (AMD EPYC).", "r²SCAN+rVV10 potentials and edges of a bulk crystal in our DFT code, 2 runs (8 to 12 atoms): 5 to 9 s each on 16 vCPUs (AMD EPYC).", "HSE06 band edges of a bulk crystal in our DFT code, 2 runs (8 to 12 atoms): 8 to 10 s each on 16 vCPUs (AMD EPYC, Intel Xeon).", "r²SCAN+rVV10 relaxation of a slab in our DFT code, 3 runs (48 to 96 atoms): 32 to 698 s each on 16 vCPUs (AMD EPYC, Intel Xeon).", "r²SCAN+rVV10 single point of a slab in our DFT code, 3 runs (48 to 96 atoms): 16 to 90 s each on 16 vCPUs (AMD EPYC, Intel Xeon)."]}